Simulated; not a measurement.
{"material": "Pnma HfSi(001) on P2/c YTaO₄(010)", "family": "metals on semiconductors and insulators", "design": {"substrate": "YTaO4", "film": "HfSi", "fit": 1}, "method": "One abrupt interface between two stoichiometric slabs in vacuum, at 0 K, with the film strained to the substrate. Indices are on the axes of each space group's standard setting. Each crystal was relaxed beforehand in r²SCAN+rVV10 in VASP. The learned potential PET-MAD ranked its faces and endings, and with D3 chose the arrangement, and but for magnetic metals and some other magnets set the film's thinning and inner displacements and each slab's far face, which DFT holds as they are. r²SCAN+rVV10 in our DFT code (PAW, 480 eV, dipole correction) relaxed up to 6 Å on each side of the interface, and the same atoms of each slab alone, for up to three pairs of endings. The values are those of the pair with the highest work of separation less the cost of its two cuts, which is the potential's less what the bare slabs gain in DFT. Band edges are those of the unstrained bulk crystals in HSE06, plus any spin–orbit shift from r²SCAN in VASP, lined up by the atoms' potentials in each slab's middle, and followed to the interface along any field there.", "check_against_measurements": {"summary": "The barriers were compared with published measurements on 249 pairs, whatever face was measured and with a pair's two barriers related by its measured gap, and were 0.45 eV off for electrons and 0.53 for holes (root mean square), with the largest misses on wide gaps. Their differences between two substrates under one metal beat predicting none, though for electrons only narrowly without the gaps of over 5 eV, but those between two metals on one substrate didn't: they were 0.44 eV off against 0.38, though 70% of those measured at 0.2 eV or more had the right sign. The works were compared with those of 62 pairs, mostly from liquid drops on ceramics or glass and then raised by 28% (the median by which the solid metals' calculated surface energies exceed their liquids' measured surface tensions), and were 0.76 J/m² too high on average, most of all on nitrides, SiC and diamond, and their differences were worse than predicting none (1.04 against 0.54 J/m²). The dipole is unchecked. Where two metals' barriers were calculated to differ by 0.65 eV or more, the measured difference was typically a third of that, so a ranking of metals is the calculation's, and may not hold in real contacts. The 25 electron barriers that were calculated at 0.6 eV or less, with 1.5 eV or more for holes, were 0.5 eV too low on average. About a fifth of the library was added after this comparison: most of its magnets, ordered alloys and semimetals, every crystal of over 24 atoms, and those with Pr, Nd or a noble gas. Eleven electron barriers with those metals, seven of them Cr's, were then 0.77 eV off, or 0.43 without Cr on BN, which was 2.2 eV too low. Three more were stopped unfinished.", "properties": {"electron barrier": {"bar": "missed, with an error in a change of substrate of 0.63 eV, against a bar of 0.40 and 1.31 for predicting no change", "least_change_taken_as_resolved": "0.65 eV"}, "hole barrier": {"bar": "missed, with an error in a change of substrate of 0.80 eV, against a bar of 0.40 and 1.71 for predicting no change", "least_change_taken_as_resolved": "0.8 eV"}}, "failed": {"a barrier's change between two metals on one substrate": "an error of 0.44 eV, against a bar of 0.40 and 0.38 for predicting no change", "work of separation": "an error in a change of 1.04 J/m², against a bar of 0.45 and 0.54 for predicting no change"}}, "known_limit": "Against measurements of liquid metals on crystals with a gap, this method's works of separation did worse than predicting no change. They are those of ideal, clean faces, and can be many times the measured ones, above all on diamond, SiC and nitrides.", "warnings": ["Nothing tests how far the two crystals would react in time, or whether this interface could be grown. Other faces, endings or oxygen contents can give very different values."], "caution": "Some of these results are doubtful; see the notes after them.", "substrate": {"formula": "YTaO4", "space_group": "P2/c", "lattice_lengths_A": [5.108, 5.432, 5.293], "face": "(010)", "cells_in_the_ending": 1, "outer_planes_before_relaxing": "O₂, Y at 0.8 Å, Ta at 1.2 Å, O₂ at 1.9 Å", "on_the_relaxed_bare_face": "each element's outermost atom lies at a depth of 0.0 Å for O, 0.9 Å for Y and 1.1 Å for Ta", "hse06_gap_eV": 5.63, "r2scan_rvv10_gap_without_spin_orbit_coupling_eV": 4.56, "spin_orbit_coupling_included": true, "bare_ionisation_energy_eV": 8.67, "bare_electron_affinity_eV": 3.03}, "film": {"formula": "HfSi", "space_group": "Pnma", "lattice_lengths_A": [6.853, 3.761, 5.218], "face": "(001)", "cells_in_the_ending": 1, "outer_planes_before_relaxing": "HfSi, HfSi at 1.3 Å, HfSi at 2.6 Å", "on_the_relaxed_bare_face": "each element's outermost atom lies at a depth of 0.0 Å for Si and 0.1 Å for Hf", "note": "The lattice lengths are the unstrained crystal's, and the bare levels the strained film's.", "bare_work_function_eV": 3.85}, "fit": "2 cells of HfSi(001) on 2 of YTaO₄(010), with [100] along [101], in 53.7 Å² and 136 atoms; the film is strained by +4.2% and +0.0% in the plane and −0.8% along its normal", "values": {"electron_barrier_eV": 0.39, "hole_barrier_eV": 5.24, "work_of_separation_J_per_m2": 1.22, "shortest_distance_across_A": 2.11, "interface_dipole_eV": 0.42}, "standard_errors": {"electron_barrier_eV": 0.2, "hole_barrier_eV": 0.2, "interface_dipole_eV": 0.2}, "definitions": {"electron_barrier_eV": "The substrate's conduction edge less the Fermi level.", "hole_barrier_eV": "The Fermi level less the substrate's valence edge.", "work_of_separation_J_per_m2": "The energy to part the interface into two relaxed slabs, with the film still strained.", "shortest_distance_across_A": "The shortest distance between an atom of the substrate and one of the film.", "interface_dipole_eV": "How far joining raises the film's levels against the substrate's, from where a common vacuum level puts them.", "standard_errors": "Rough allowances for tied endings, a field in a slab, charge in r²SCAN's bands or a semimetal's gap on the k-mesh. They aren't statistical, and leave out the method's own error."}, "search": ["the learned potential PET-MAD, with D3's dispersion, relaxed 32 placings, and has a work of separation of 1.46 J/m² for this one", "YTaO₄ ends, before relaxing and in one cell of its face, in O₂, Y at 0.8 Å, Ta at 1.2 Å, O₂ at 1.9 Å", "HfSi ends, before relaxing and in one cell of its face, in HfSi, HfSi at 1.3 Å, HfSi at 2.6 Å"], "other_endings": [], "bonding": "shortest distance across 2.11 Å (Hf–O, the film's atom first); contacts within 1.17 times their covalent radii and 0.7 Å of both atoms' shortest: Hf–O 3.7 per nm² at 2.11 Å, Si–Y 3.7 per nm² at 3.38 Å", "structure": {"cell_A": [[-4.507, 5.258, 0.0], [-5.71, -5.258, 0.0], [0.0, 0.0, 48.0]], "symbols": "O O Y Ta O O O O Ta Y O O O O Y Ta O O O O Ta Y O O O O Y Ta O O O O Ta Y O O O O Y Ta O O O O Ta Y O O O O Y Ta O O O O Ta Y O O O O Y Ta O O O O Ta Y O O O O Y Ta O O O O Ta Y O O O O Y Ta O O O O Ta Y O O Hf Si Si Hf Hf Si Si Hf Hf Si Si Hf Hf Si Si Hf Hf Si Si Hf Hf Si Si Hf Hf Si Si Hf Hf Si Si Hf Hf Si Si Hf Hf Si Si Hf", "substrate_atoms": 96, "positions_from_the_learned_potential_A": [[-3.38, 2.41, 6.81], [-1.43, 0.23, 6.81], [-5.26, -1.31, 7.76], [-2.41, 1.32, 7.92], [-3.77, 0.08, 8.66], [-6.75, -2.71, 8.67], [-6.49, -0.06, 9.47], [-3.43, 2.69, 9.47], [-7.81, -1.31, 10.16], [-5.56, -3.94, 10.52], [-6.64, -2.13, 11.35], [-8.99, -0.5, 11.35], [-3.59, 2.11, 12.26], [-1.22, 0.52, 12.26], [-5.26, -1.31, 13.08], [-2.4, 1.31, 13.47], [-3.74, 0.04, 14.19], [-6.78, -2.67, 14.19], [-6.48, -0.04, 14.86], [-3.43, 2.67, 14.86], [-7.81, -1.31, 15.59], [-5.56, -3.94, 15.97], [-6.63, -2.11, 16.8], [-8.99, -0.52, 16.8], [-3.59, 2.11, 17.69], [-1.22, 0.52, 17.69], [-5.26, -1.31, 18.51], [-2.4, 1.31, 18.9], [-3.74, 0.04, 19.62], [-6.78, -2.67, 19.62], [-6.48, -0.04, 20.3], [-3.43, 2.67, 20.3], [-7.81, -1.31, 21.02], [-5.56, -3.94, 21.4], [-6.63, -2.11, 22.23], [-8.99, -0.52, 22.23], [-3.56, 2.11, 23.17], [-1.22, 0.5, 23.17], [-5.26, -1.31, 23.93], [-2.38, 1.31, 24.34], [-3.72, 0.03, 25.06], [-6.78, -2.69, 25.08], [-6.43, -0.07, 25.81], [-3.49, 2.72, 25.8], [-7.82, -1.3, 26.47], [-5.51, -4.01, 26.88], [-6.87, -2.38, 27.73], [-8.71, -0.32, 27.71], [-3.98, -2.85, 6.81], [-6.53, 0.23, 6.81], [-4.66, 3.95, 7.76], [-7.51, 1.32, 7.92], [-8.88, 0.08, 8.66], [-6.15, 2.55, 8.67], [-1.38, -0.06, 9.47], [-4.03, -2.57, 9.47], [-2.71, -1.31, 10.16], [-4.96, 1.32, 10.52], [-6.04, 3.13, 11.35], [-3.88, -0.5, 11.35], [-4.19, -3.15, 12.26], [-6.33, 0.52, 12.26], [-4.66, 3.94, 13.08], [-7.51, 1.31, 13.47], [-8.84, 0.04, 14.19], [-6.18, 2.59, 14.19], [-1.37, -0.04, 14.86], [-4.04, -2.59, 14.86], [-2.7, -1.31, 15.59], [-4.96, 1.31, 15.97], [-6.03, 3.15, 16.8], [-3.89, -0.52, 16.8], [-4.19, -3.15, 17.69], [-6.33, 0.52, 17.69], [-4.66, 3.94, 18.51], [-7.51, 1.31, 18.9], [-8.84, 0.04, 19.62], [-6.18, 2.59, 19.62], [-1.37, -0.04, 20.3], [-4.04, -2.59, 20.3], [-2.7, -1.31, 21.02], [-4.96, 1.31, 21.4], [-6.03, 3.15, 22.23], [-3.89, -0.52, 22.23], [-4.2, -3.14, 23.17], [-6.35, 0.52, 23.17], [-4.65, 3.94, 23.91], [-7.53, 1.32, 24.33], [-8.83, 0.03, 25.07], [-6.23, 2.63, 25.04], [-1.34, -0.08, 25.86], [-4.08, -2.56, 25.87], [-2.7, -1.33, 26.53], [-4.99, 1.36, 26.67], [-6.2, 2.87, 27.65], [-3.75, -0.18, 27.7], [-5.97, 2.48, 41.09], [-6.21, -0.17, 41.19], [-4.01, -2.76, 40.2], [-3.85, 0.05, 40.0], [-6.88, 0.58, 38.64], [-2.21, -1.89, 38.63], [-4.45, 0.72, 37.46], [-4.62, -2.06, 37.43], [-6.08, 2.63, 36.09], [-6.25, -0.15, 36.03], [-3.99, -2.78, 34.89], [-3.83, 0.01, 34.83], [-6.87, 0.58, 33.48], [-2.2, -1.91, 33.44], [-4.47, 0.75, 32.29], [-4.64, -2.04, 32.31], [-6.11, 2.7, 30.88], [-6.25, -0.09, 30.76], [-4.03, -2.84, 29.78], [-3.72, -0.16, 29.77], [-8.82, -0.15, 41.09], [-3.36, 2.46, 41.19], [-1.15, -0.13, 40.2], [-6.7, -2.58, 40.0], [-4.03, 3.21, 38.64], [-5.07, -4.52, 38.63], [-7.3, -1.91, 37.46], [-1.76, 0.57, 37.43], [-8.94, 0.01, 36.09], [-3.39, 2.48, 36.03], [-1.14, -0.15, 34.89], [-6.68, -2.62, 34.83], [-4.02, 3.2, 33.48], [-5.05, -4.54, 33.45], [-7.32, -1.89, 32.31], [-1.78, 0.59, 32.31], [-8.95, 0.02, 30.91], [-3.43, 2.47, 30.76], [-1.09, -0.08, 29.78], [-6.64, -2.67, 29.77]], "relaxed_positions_A": [[-3.38, 2.41, 6.81], [-1.43, 0.23, 6.81], [-5.26, -1.31, 7.76], [-2.41, 1.32, 7.92], [-3.77, 0.08, 8.66], [-6.75, -2.71, 8.67], [-6.49, -0.06, 9.47], [-3.43, 2.69, 9.47], [-7.81, -1.31, 10.16], [-5.56, -3.94, 10.52], [-6.64, -2.13, 11.35], [-8.99, -0.5, 11.35], [-3.59, 2.11, 12.26], [-1.22, 0.52, 12.26], [-5.26, -1.31, 13.08], [-2.4, 1.31, 13.47], [-3.74, 0.04, 14.19], [-6.78, -2.67, 14.19], [-6.48, -0.04, 14.86], [-3.43, 2.67, 14.86], [-7.81, -1.31, 15.59], [-5.56, -3.94, 15.97], [-6.63, -2.11, 16.8], [-8.99, -0.52, 16.8], [-3.59, 2.11, 17.69], [-1.22, 0.52, 17.69], [-5.26, -1.31, 18.51], [-2.4, 1.31, 18.9], [-3.74, 0.04, 19.62], [-6.78, -2.67, 19.62], [-6.48, -0.04, 20.3], [-3.43, 2.67, 20.3], [-7.81, -1.31, 21.02], [-5.56, -3.94, 21.4], [-6.63, -2.11, 22.23], [-8.99, -0.52, 22.23], [-3.57, 2.11, 23.14], [-1.22, 0.5, 23.14], [-5.26, -1.31, 23.97], [-2.38, 1.31, 24.34], [-3.71, 0.03, 25.02], [-6.78, -2.68, 25.03], [-6.43, -0.06, 25.79], [-3.47, 2.7, 25.78], [-7.8, -1.32, 26.48], [-5.5, -4.03, 26.93], [-6.85, -2.39, 27.7], [-8.69, -0.34, 27.72], [-3.98, -2.85, 6.81], [-6.53, 0.23, 6.81], [-4.66, 3.95, 7.76], [-7.51, 1.32, 7.92], [-8.88, 0.08, 8.66], [-6.15, 2.55, 8.67], [-1.38, -0.06, 9.47], [-4.03, -2.57, 9.47], [-2.71, -1.31, 10.16], [-4.96, 1.32, 10.52], [-6.04, 3.13, 11.35], [-3.88, -0.5, 11.35], [-4.19, -3.15, 12.26], [-6.33, 0.52, 12.26], [-4.66, 3.94, 13.08], [-7.51, 1.31, 13.47], [-8.84, 0.04, 14.19], [-6.18, 2.59, 14.19], [-1.37, -0.04, 14.86], [-4.04, -2.59, 14.86], [-2.7, -1.31, 15.59], [-4.96, 1.31, 15.97], [-6.03, 3.15, 16.8], [-3.89, -0.52, 16.8], [-4.19, -3.15, 17.69], [-6.33, 0.52, 17.69], [-4.66, 3.94, 18.51], [-7.51, 1.31, 18.9], [-8.84, 0.04, 19.62], [-6.18, 2.59, 19.62], [-1.37, -0.04, 20.3], [-4.04, -2.59, 20.3], [-2.7, -1.31, 21.02], [-4.96, 1.31, 21.4], [-6.03, 3.15, 22.23], [-3.89, -0.52, 22.23], [-4.19, -3.14, 23.14], [-6.35, 0.52, 23.15], [-4.65, 3.94, 23.95], [-7.53, 1.32, 24.34], [-8.82, 0.02, 25.05], [-6.22, 2.62, 25.0], [-1.34, -0.06, 25.82], [-4.06, -2.58, 25.83], [-2.7, -1.32, 26.53], [-4.98, 1.36, 26.7], [-6.18, 2.88, 27.61], [-3.76, -0.19, 27.66], [-6.0, 2.52, 41.07], [-6.24, -0.13, 41.17], [-4.04, -2.73, 40.17], [-3.88, 0.08, 39.98], [-6.91, 0.62, 38.61], [-2.24, -1.86, 38.61], [-4.48, 0.76, 37.44], [-4.65, -2.02, 37.41], [-6.11, 2.67, 36.07], [-6.27, -0.12, 36.0], [-4.02, -2.75, 34.87], [-3.86, 0.04, 34.8], [-6.9, 0.62, 33.43], [-2.22, -1.87, 33.41], [-4.48, 0.76, 32.29], [-4.67, -2.0, 32.28], [-6.13, 2.7, 30.88], [-6.26, -0.13, 30.72], [-4.02, -2.83, 29.73], [-3.73, -0.18, 29.77], [-8.85, -0.11, 41.07], [-3.39, 2.49, 41.17], [-1.18, -0.1, 40.17], [-6.73, -2.55, 39.98], [-4.06, 3.25, 38.61], [-5.1, -4.48, 38.61], [-7.33, -1.87, 37.44], [-1.79, 0.61, 37.41], [-8.97, 0.04, 36.07], [-3.42, 2.51, 36.0], [-1.17, -0.12, 34.87], [-6.71, -2.59, 34.8], [-4.05, 3.24, 33.43], [-5.07, -4.51, 33.42], [-7.34, -1.86, 32.3], [-1.8, 0.65, 32.28], [-8.98, 0.04, 30.89], [-3.43, 2.45, 30.71], [-1.12, -0.1, 29.74], [-6.63, -2.71, 29.78]], "largest_force_eV_per_A": 0.029}, "notes_on_the_results": {"warnings": ["The Fermi level has reached r²SCAN's own conduction band, whose carriers hold it back, so the barriers are less sure. The edges are read just behind the relaxed atoms."]}, "run_times": ["structure search with the learned potential PET-MAD and D3 (136 atoms): 276 s on 16 vCPUs (AMD EPYC).", "r²SCAN+rVV10 potentials and edges of a bulk crystal in our DFT code (12 atoms): 4 s on 16 vCPUs (AMD EPYC).", "HSE06 band edges of a bulk crystal in our DFT code (12 atoms): 12 s on 16 vCPUs (AMD EPYC).", "r²SCAN+rVV10 relaxation of a slab in our DFT code, 3 runs (40 to 136 atoms): 47 to 242 s each on 16 vCPUs (Intel Xeon).", "r²SCAN+rVV10 single point of a slab in our DFT code, 3 runs (40 to 136 atoms): 47 to 316 s each on 16 vCPUs (AMD EPYC, Intel Xeon)."]}